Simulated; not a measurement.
{"material": "Fm-3m TiN(100) on C2/m Ga₂O₃(100)", "family": "metals on semiconductors and insulators", "design": {"substrate": "Ga2O3", "film": "TiN", "fit": 1}, "method": "One abrupt interface between two stoichiometric slabs in vacuum, at 0 K, with the film strained to the substrate. Indices are on the axes of each space group's standard setting. Each crystal was relaxed beforehand in r²SCAN+rVV10 in VASP. The learned potential PET-MAD ranked its faces and endings, and with D3 chose the arrangement, and but for magnetic metals and some other magnets set the film's thinning and inner displacements and each slab's far face, which DFT holds as they are. r²SCAN+rVV10 in our DFT code (PAW, 480 eV, dipole correction) relaxed up to 6 Å on each side of the interface, and the same atoms of each slab alone, for up to three pairs of endings. The values are those of the pair with the highest work of separation less the cost of its two cuts, which is the potential's less what the bare slabs gain in DFT. Band edges are those of the unstrained bulk crystals in HSE06, plus any spin–orbit shift from r²SCAN in VASP, lined up by the atoms' potentials in each slab's middle, and followed to the interface along any field there.", "check_against_measurements": {"summary": "The barriers were compared with published measurements on 249 pairs, whatever face was measured and with a pair's two barriers related by its measured gap, and were 0.45 eV off for electrons and 0.53 for holes (root mean square), with the largest misses on wide gaps. Their differences between two substrates under one metal beat predicting none, though for electrons only narrowly without the gaps of over 5 eV, but those between two metals on one substrate didn't: they were 0.44 eV off against 0.38, though 70% of those measured at 0.2 eV or more had the right sign. The works were compared with those of 62 pairs, mostly from liquid drops on ceramics or glass and then raised by 28% (the median by which the solid metals' calculated surface energies exceed their liquids' measured surface tensions), and were 0.76 J/m² too high on average, most of all on nitrides, SiC and diamond, and their differences were worse than predicting none (1.04 against 0.54 J/m²). The dipole is unchecked. Where two metals' barriers were calculated to differ by 0.65 eV or more, the measured difference was typically a third of that, so a ranking of metals is the calculation's, and may not hold in real contacts. The 25 electron barriers that were calculated at 0.6 eV or less, with 1.5 eV or more for holes, were 0.5 eV too low on average. About a fifth of the library was added after this comparison: most of its magnets, ordered alloys and semimetals, every crystal of over 24 atoms, and those with Pr, Nd or a noble gas. Eleven electron barriers with those metals, seven of them Cr's, were then 0.77 eV off, or 0.43 without Cr on BN, which was 2.2 eV too low. Three more were stopped unfinished.", "properties": {"electron barrier": {"bar": "missed, with an error in a change of substrate of 0.63 eV, against a bar of 0.40 and 1.31 for predicting no change", "least_change_taken_as_resolved": "0.65 eV"}, "hole barrier": {"bar": "missed, with an error in a change of substrate of 0.80 eV, against a bar of 0.40 and 1.71 for predicting no change", "least_change_taken_as_resolved": "0.8 eV"}}, "failed": {"a barrier's change between two metals on one substrate": "an error of 0.44 eV, against a bar of 0.40 and 0.38 for predicting no change", "work of separation": "an error in a change of 1.04 J/m², against a bar of 0.45 and 0.54 for predicting no change"}}, "known_limit": "Against measurements of liquid metals on crystals with a gap, this method's works of separation did worse than predicting no change. They are those of ideal, clean faces, and can be many times the measured ones, above all on diamond, SiC and nitrides. Our DFT code often warns that a k-mesh, which is shifted off Γ, lacks the crystal's symmetry. For 107 bulk crystals with that warning, the HSE06 gaps were within 0.1 eV of VASP's. Its effect on the slabs is untested.", "warnings": ["Nothing tests how far the two crystals would react in time, or whether this interface could be grown. Other faces, endings or oxygen contents can give very different values."], "caution": "Some of these results are doubtful; see the notes after them.", "substrate": {"formula": "Ga2O3", "space_group": "C2/m", "lattice_lengths_A": [12.235, 3.04, 5.807], "face": "(100)", "cells_in_the_ending": 1, "outer_planes_before_relaxing": "GaO₂, Ga at 1.0 Å, O₂ at 2.1 Å", "on_the_relaxed_bare_face": "each element's outermost atom lies at a depth of 0.0 Å for O and 0.3 Å for Ga", "hse06_gap_eV": 4.17, "r2scan_rvv10_gap_without_spin_orbit_coupling_eV": 2.97, "spin_orbit_coupling_included": true, "bare_ionisation_energy_eV": 8.14, "bare_electron_affinity_eV": 3.97}, "film": {"formula": "TiN", "space_group": "Fm-3m", "lattice_lengths_A": [4.233, 4.233, 4.233], "face": "(100)", "cells_in_the_ending": 1, "outer_planes_before_relaxing": "TiN, TiN at 2.1 Å", "on_the_relaxed_bare_face": "each element's outermost atom lies at a depth of 0.0 Å for N and 0.2 Å for Ti", "note": "The lattice lengths are the unstrained crystal's, and the bare levels the strained film's.", "bare_work_function_eV": 2.84}, "fit": "2 cells of TiN(100) on 1 of Ga₂O₃(100), with [011] along [010], in 17.7 Å² and 64 atoms; the film is strained by +1.6% and −3.0% in the plane and +0.4% along its normal", "values": {"electron_barrier_eV": -0.08, "hole_barrier_eV": 4.24, "work_of_separation_J_per_m2": 2.24, "shortest_distance_across_A": 2.09, "interface_dipole_eV": -1.06}, "standard_errors": {"electron_barrier_eV": 0.2, "hole_barrier_eV": 0.2, "interface_dipole_eV": 0.2}, "definitions": {"electron_barrier_eV": "The substrate's conduction edge less the Fermi level.", "hole_barrier_eV": "The Fermi level less the substrate's valence edge.", "work_of_separation_J_per_m2": "The energy to part the interface into two relaxed slabs, with the film still strained.", "shortest_distance_across_A": "The shortest distance between an atom of the substrate and one of the film.", "interface_dipole_eV": "How far joining raises the film's levels against the substrate's, from where a common vacuum level puts them.", "standard_errors": "Rough allowances for tied endings, a field in a slab, charge in r²SCAN's bands or a semimetal's gap on the k-mesh. They aren't statistical, and leave out the method's own error."}, "search": ["the learned potential PET-MAD, with D3's dispersion, relaxed 32 placings, and has a work of separation of 2.45 J/m² for this one", "Ga₂O₃ ends, before relaxing and in one cell of its face, in GaO₂, Ga at 1.0 Å, O₂ at 2.1 Å", "TiN ends, before relaxing and in one cell of its face, in TiN, TiN at 2.1 Å"], "other_endings": [], "bonding": "shortest distance across 2.09 Å (N–Ga, the film's atom first); contacts within 1.17 times their covalent radii and 0.7 Å of both atoms' shortest: N–Ga 5.7 per nm² at 2.09 Å, Ti–O 11.3 per nm² at 2.17–2.18 Å", "structure": {"cell_A": [[3.04, 0.0, 0.0], [0.0, 5.807, 0.0], [0.0, 0.0, 48.0]], "symbols": "O O Ga Ga O O Ga Ga O O O O Ga Ga O O Ga Ga O O O O Ga Ga O O Ga Ga O O O O Ga Ga O O Ga Ga O O Ti N Ti N Ti N Ti N Ti N Ti N Ti N Ti N Ti N Ti N Ti N Ti N", "substrate_atoms": 40, "positions_from_the_learned_potential_A": [[1.52, 1.22, 6.7], [1.52, 4.52, 6.72], [3.04, 5.78, 6.98], [1.52, 2.87, 7.58], [3.04, 2.85, 8.64], [3.04, 5.8, 8.87], [1.52, 5.77, 9.88], [3.04, 2.96, 10.59], [1.52, 4.15, 10.72], [1.52, 1.57, 10.79], [0.0, 2.75, 12.61], [3.04, 0.14, 12.7], [1.52, 1.35, 12.78], [0.0, 4.34, 13.59], [1.52, 4.3, 14.63], [1.52, 1.48, 14.71], [0.0, 1.44, 15.75], [1.52, 4.43, 16.56], [0.0, 5.64, 16.64], [0.0, 3.03, 16.72], [1.52, 4.21, 18.55], [1.52, 1.6, 18.64], [0.0, 2.81, 18.72], [1.52, 5.8, 19.53], [0.0, 5.76, 20.57], [0.0, 2.94, 20.65], [1.52, 2.9, 21.69], [3.04, 0.08, 22.5], [1.52, 1.29, 22.58], [1.52, 4.49, 22.67], [0.0, 5.66, 24.52], [3.04, 3.06, 24.61], [1.52, 4.26, 24.62], [0.0, 1.45, 25.45], [1.52, 1.42, 26.52], [1.52, 4.38, 26.6], [0.0, 4.35, 27.59], [1.52, 1.44, 28.41], [3.04, 2.76, 28.57], [3.04, 0.13, 28.58], [1.52, 4.35, 41.11], [0.0, 5.8, 41.3], [0.0, 5.8, 39.1], [1.52, 4.35, 39.12], [1.52, 4.35, 37.02], [0.0, 5.8, 36.99], [3.04, 5.8, 34.86], [1.52, 4.35, 34.91], [1.52, 4.35, 32.78], [0.0, 5.8, 32.77], [0.0, 5.77, 30.72], [1.52, 4.35, 30.63], [1.52, 1.45, 41.11], [0.0, 2.9, 41.3], [0.0, 2.9, 39.1], [1.52, 1.45, 39.12], [1.52, 1.45, 37.02], [0.0, 2.9, 36.99], [0.0, 2.9, 34.86], [1.52, 1.45, 34.9], [1.52, 1.45, 32.77], [0.0, 2.89, 32.77], [0.0, 2.94, 30.72], [1.52, 1.45, 30.57]], "relaxed_positions_A": [[1.52, 1.22, 6.7], [1.52, 4.52, 6.72], [3.04, 5.78, 6.98], [1.52, 2.87, 7.58], [3.04, 2.85, 8.64], [3.04, 5.8, 8.87], [1.52, 5.77, 9.88], [3.04, 2.96, 10.59], [1.52, 4.15, 10.72], [1.52, 1.57, 10.79], [0.0, 2.75, 12.61], [3.04, 0.14, 12.7], [1.52, 1.35, 12.78], [0.0, 4.34, 13.59], [1.52, 4.3, 14.63], [1.52, 1.48, 14.71], [0.0, 1.44, 15.75], [1.52, 4.43, 16.56], [0.0, 5.64, 16.64], [0.0, 3.03, 16.72], [1.52, 4.21, 18.55], [1.52, 1.6, 18.64], [0.0, 2.81, 18.72], [1.52, 5.8, 19.53], [0.0, 5.76, 20.57], [0.0, 2.94, 20.65], [1.52, 2.9, 21.69], [3.04, 0.08, 22.5], [1.52, 1.29, 22.58], [1.52, 4.49, 22.67], [-0.0, 5.66, 24.5], [3.04, 3.05, 24.59], [1.52, 4.26, 24.64], [0.0, 1.45, 25.47], [1.52, 1.43, 26.52], [1.52, 4.38, 26.58], [0.0, 4.35, 27.6], [1.52, 1.45, 28.46], [3.04, 2.76, 28.55], [3.04, 0.13, 28.56], [1.52, 4.35, 41.1], [0.0, 5.8, 41.28], [0.0, 5.8, 39.09], [1.52, 4.35, 39.11], [1.52, 4.35, 37.0], [0.0, 5.8, 36.97], [3.04, 5.81, 34.84], [1.52, 4.35, 34.9], [1.52, 4.35, 32.77], [0.0, 5.81, 32.76], [0.0, 5.75, 30.73], [1.52, 4.35, 30.63], [1.52, 1.45, 41.1], [0.0, 2.9, 41.28], [0.0, 2.9, 39.09], [1.52, 1.45, 39.11], [1.52, 1.45, 37.0], [0.0, 2.9, 36.97], [0.0, 2.9, 34.84], [1.52, 1.45, 34.88], [1.52, 1.45, 32.76], [0.0, 2.9, 32.76], [0.0, 2.95, 30.73], [1.52, 1.45, 30.55]], "largest_force_eV_per_A": 0.065}, "notes_on_the_results": {"warnings": ["The Fermi level has reached r²SCAN's own conduction band, whose carriers hold it back, so the barriers are less sure. The edges are read just behind the relaxed atoms.", "A negative barrier's size isn't reliable, since the edges were corrected after the charge had settled, and the k-mesh misses the band's extremum. It means that there is little or no barrier, and that the other is about the gap."]}, "run_times": ["structure search with the learned potential PET-MAD and D3 (64 atoms): 142 s on 16 vCPUs (AMD EPYC).", "r²SCAN+rVV10 potentials and edges of a bulk crystal in our DFT code (10 atoms): 6 s on 16 vCPUs (AMD EPYC).", "HSE06 band edges of a bulk crystal in our DFT code (10 atoms): 10 s on 16 vCPUs (AMD EPYC).", "r²SCAN+rVV10 relaxation of a slab in our DFT code, 3 runs (24 to 64 atoms): 20 to 86 s each on 16 vCPUs (AMD EPYC).", "r²SCAN+rVV10 single point of a slab in our DFT code, 3 runs (24 to 64 atoms): 14 to 86 s each on 16 vCPUs (AMD EPYC)."]}